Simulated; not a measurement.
{"formula": "La6CuTe5", "space_group": "C2/m", "property": "orbital make-up of the electronic states", "method": {"name": "r²SCAN+rVV10, with Löwdin's projections of the states", "program": "our DFT code", "known_error": "In our tests on 61 crystals, our DFT code and VASP agreed within 0.05 eV on a centre and 1 point on a share nine times in ten, but another choice of orbitals often changes a share by 10 to 60% of itself, and typically moves a centre by 0.1 eV, or by 0.3 for an early metal's d and 0.7 for a metal's p."}, "notes": ["Our DFT code projects the states on free atoms' orbitals, made orthogonal by Löwdin's method, and our own script averages over energy, so counts and shares are approximate.", "A shell's centre is the mean energy of the middle 80% of its filled states, over all its element's atoms, and its marks are the means around their 10% and 90% points. Its count includes its share of the bonds, so a formally empty shell has one too.", "Energies are from the Fermi level, and states are counted down to −12 eV, or −17 for La 5d, Te 5s and Te 5p. A shell may have gaps between its marks, so its centre is a mean and needn't be a level. Weight in a distant band can pull a mark far out, and the centre too.", "Densities of states are of both spins, and are converged to about 5%, except beside narrow peaks and in dips. Those at the Fermi level are averaged over about 0.1 eV, so beside a steep edge they take in its tail.", "The rest of the states lies in shells that aren't named, such as most elements' outer s, or in no orbital, as between the atoms. Most metals' empty p shells aren't projected on, so their neighbours' counts and shares take in part of that weight.", "The d shell of La is wide enough to take in part of the neighbours' states, so its weight in the filled states and at the Fermi level can be too high.", "The f shell of La is empty in the free atom, so its count is mixed in from other states, and its weight in the filled states and at the Fermi level depends much on the projection.", "These states are calculated without spin–orbit coupling, which would split Te 5p."], "values": {"filled_shells": {"La 5d": {"electrons_per_atom": 2.2, "centre_eV": -2.5, "lower_mark_eV": null, "upper_mark_eV": -0.3}, "La 4f": {"electrons_per_atom": 0.2, "centre_eV": -2.21, "lower_mark_eV": -4.1, "upper_mark_eV": -0.2}, "Cu 3d": {"electrons_per_atom": 9.6, "centre_eV": -3.06, "lower_mark_eV": -3.3, "upper_mark_eV": -2.9}, "Te 5s": {"electrons_per_atom": 1.6, "centre_eV": -12.05, "lower_mark_eV": -12.3, "upper_mark_eV": -11.8}, "Te 5p": {"electrons_per_atom": 4.4, "centre_eV": -3.79, "lower_mark_eV": -4.7, "upper_mark_eV": -2.9}}, "states_at_the_fermi_level_per_eV_per_atom": 0.58, "mean_states_per_eV_per_atom_in_ranges_from_the_fermi_level": {"−1.5 to 0 eV": 0.39, "−0.3 to 0 eV": 0.58, "0 to 0.3 eV": 0.65, "0 to 1.5 eV": 1.48}, "shares_at_the_fermi_level_percent": {"La 5d": 69, "La 4f": 11, "Te 5p": 6, "Cu 3d": 1, "the rest": 12}, "states_at_the_fermi_level_per_eV_per_atom_of_its_element": {"La 5d": 0.8, "La 4f": 0.12, "Cu 3d": 0.078, "Te 5s": 0.005, "Te 5p": 0.086}}, "structure": {"cell": {"a": 7.877, "b": 13.59, "c": 7.839, "beta": 109.74}, "sites": [["La", "4i", 0.2344, 0, 0.7535], ["La", "8j", 0.2652, 0.3426, 0.7646], ["Cu", "2a", 0, 0, 0], ["Te", "2d", 0, 0.5, 0.5], ["Te", "4g", 0, 0.3357, 0], ["Te", "4h", 0, 0.177, 0.5]], "relaxed_in": "r²SCAN+rVV10", "starting_structure": "a guess, made by putting other elements into a known structure and scaling its cell"}, "ground_state": {"method": "r²SCAN+rVV10", "program": "our DFT code", "energy_above_hull_meV_per_atom": 20, "magnetic_order": "none"}, "notes_on_the_results": {"notes": ["Part of La 5d lies far down, among the s bands, which pull its lower mark down to −7.2 eV, so that isn't given as a value.", "Within 1.5 eV of the Fermi level the density of states, per eV and atom and averaged over about 0.1 eV, is highest (7.76) at the upper end of that range. Unaveraged, it is under 0.002, as in a gap or a very light band, from about −2.58 to −1.08 eV."]}, "run_times": {"this_property": ["Our DFT code, r²SCAN+rVV10 single point with density of states (12 atoms, 180 k-points, 900-point k-mesh for the density of states): 83 s on 16 vCPUs (AMD EPYC)."]}}